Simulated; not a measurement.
{"formula": "FrLiBeF4", "space_group": "P2_1/c", "property": "Bader charges", "method": {"name": "r²SCAN, with Bader's analysis of the density", "program": "our DFT code", "known_error": "In our tests on over 100 crystals, our DFT code's and VASP's mean charges of an element differed by 0.01 e in the median, and by about 0.3 e at most, in perchlorates, where our DFT code's match a calculation with all the electrons."}, "notes": ["A Bader charge is not an oxidation state: in a salt it's usually smaller, and in an alloy it also counts how the atoms share the space.", "Our own script averages the atoms' charges, and gives any maximum of the density on a bond between two like atoms of a non-metal or metalloid to those atoms.", "The values leave out spin–orbit coupling.", "The remaining notes are on the crystal's structure and ground state.", "Nearly all the compounds of Fr from which the hull is built are copies of like elements' compounds, so a missing competing phase is likelier than usual.", "The gap of a halide in r²SCAN is typically 25 to 35% too narrow, by our tests."], "values": {"mean_charges_e": {"Fr": 0.95, "Li": 0.91, "Be": 1.78, "F": -0.91}, "mean_basin_volumes_Å3": {"Fr": 39.9, "Li": 2.9, "Be": 1.3, "F": 16.4}}, "structure": {"cell": {"a": 5.429, "b": 8.771, "c": 10.843, "beta": 119.72}, "sites": [["Fr", "4e", 0.0271, 0.001, 0.2752], ["Li", "4e", 0.3369, 0.6848, 0.5813], ["Be", "4e", 0.3275, 0.2001, 0.0828], ["F", "4e", 0.0218, 0.2406, 0.4831], ["F", "4e", 0.3314, 0.0239, 0.0809], ["F", "4e", 0.4267, 0.2447, 0.736], ["F", "4e", 0.472, 0.7368, 0.9688]], "relaxed_in": "r²SCAN", "starting_structure": "a guess, made by putting other elements into another crystal's structure, with its cell estimated from like compounds, by learned potentials and a fit to DFT's volumes"}, "ground_state": {"method": "r²SCAN", "program": "our DFT code", "energy_above_hull_meV_per_atom": 0, "magnetic_order": "none"}, "notes_on_the_results": {"notes": ["The basins leave out 2% of the cell, where the density is under 0.001 electrons per bohr³."]}, "run_times": {"this_property": ["Our DFT code, r²SCAN single point with Bader charges (28 atoms, 90 k-points): 18 s on 16 vCPUs (Intel Xeon)."]}}